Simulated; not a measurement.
{"series": "Pairs of an interstitial H with a defect on a site of Si in zircon-type HfSiO4, at the charge -2", "what_changes": "the partner", "about": "These values are gathered from the members' own records, and the series may have further members that aren't given here. A pair of members is compared in the methods that have both. The methods disagree on it if two put it in opposite orders, each by more than any stated margin, and it's otherwise too close to tell if one is within that margin. Signs are counted likewise. A percentage is null where the mean size is within the margin. Agreement between methods doesn't show that they're right.", "quantities": [{"quantity": "the relaxation volume with the Fermi level tied to the valence band's edge, in Å³", "methods_and_checks": ["Plane-wave PAW DFT, from supercells' stresses, with each method on its own lattice. Against measurements, and as a share of their mean size, HSE06 missed the volumes of 12 dopants in Si, Ge, GaAs and diamond by 20% on average, the pressure shifts of 16 levels in Si, Ge, GaAs and InP by 19%, and the traceless dipoles of 6 defects in Si and diamond by 26%, with every clear sign right. Most of those levels' shifts are largely the band's own. No other host was checked, and so no oxide or nitride."], "members": [{"member": "Al on a site of Si", "note": "In the search this pair lay above its separated parts at every Fermi level, so it isn't bound, and would last only while they can't move.", "HSE06": 9.1, "DD-r²SCAN": 8.7, "r²SCAN": 9.0, "HSEsol": 8.6}, {"member": "B on a site of Si", "note": "In the search this pair lay above its separated parts at every Fermi level, so it isn't bound, and would last only while they can't move.", "HSE06": 3.4, "DD-r²SCAN": 3.1, "r²SCAN": 3.2}, {"member": "P on a site of Si", "HSE06": 7.5, "DD-r²SCAN": 6.9, "r²SCAN": 7.3}], "agreement": {"margin": 0.7, "all methods": {"on_each_member's_sign": {"agree": 3, "disagree": 0}, "on_each_pair's_order": {"agree": 3, "disagree": 0}}, "DD-r²SCAN against HSE06": {"on_each_member's_sign": {"agree": 3, "disagree": 0}, "on_each_pair's_order": {"agree": 3, "disagree": 0}, "mean_difference": -0.433, "mean_absolute_difference_as_percent_of_the_mean_size": 6.5, "mean_absolute_difference_in_changes_between_members_as_percent_of_their_mean_size": 5.3}, "r²SCAN against HSE06": {"on_each_member's_sign": {"agree": 3, "disagree": 0}, "on_each_pair's_order": {"agree": 3, "disagree": 0}, "mean_difference": -0.167, "mean_absolute_difference_as_percent_of_the_mean_size": 2.5, "mean_absolute_difference_in_changes_between_members_as_percent_of_their_mean_size": 1.8}}}]}